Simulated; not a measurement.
{"material": "Pnma CaH₂(001) on C2/m As₂Te₃(001)", "family": "junctions of semiconductors and insulators", "design": {"substrate": "As2Te3", "film": "CaH2", "fit": 1}, "method": "One abrupt interface between two stoichiometric slabs in vacuum, at 0 K, with the film strained to the substrate. Indices are on the axes of each space group's standard setting. Each crystal was relaxed beforehand in r²SCAN+rVV10 in VASP. The learned potential PET-MAD ranked its faces and endings, and with D3 chose the arrangement, and but for magnetic metals and some other magnets set the film's thinning and inner displacements and each slab's far face, which DFT holds as they are. r²SCAN+rVV10 in our DFT code (PAW, 480 eV, dipole correction) relaxed up to 6 Å on each side of the interface, and the same atoms of each slab alone, for up to three pairs of endings. The values are those of the pair with the highest work of separation less the cost of its two cuts, which is the potential's less what the bare slabs gain in DFT. Band edges are those of the unstrained bulk crystals in HSE06, plus any spin–orbit shift from r²SCAN in VASP, lined up by the atoms' potentials in each slab's middle, and followed to the interface along any field there.", "check_against_measurements": {"summary": "The valence offsets were compared with published measurements on 103 pairs, whatever face was measured, and the conduction offsets on 40, many of them derived from measured gaps. They were 0.91 and 0.93 eV off (root mean square). Half of the valence offsets were within 0.38 eV, but 19 missed by over 1 eV, and the worst by 3.9 eV. Sorted afterwards, those with a face that is said to be made neutral by a partly filled plane, or with a warning of a field, did no better than predicting no change, and those with a gap of over 6 eV were about 1.2 eV off. The work and the dipole are unchecked. About a fifth of the library was added after this comparison: most of its magnets, ordered alloys and semimetals, every crystal of over 24 atoms, and those with Pr, Nd or a noble gas.", "properties": {"valence offset": {"bar": "missed, with a mean error in a change of 0.92 eV, against a bar of 0.35 and 1.76 for predicting no change", "least_change_taken_as_resolved": "0.95 eV"}, "conduction offset": {"bar": "missed, with a mean error in a change of 0.70 eV, against a bar of 0.35 and 1.42 for predicting no change", "least_change_taken_as_resolved": "0.95 eV"}}}, "known_limit": "Our DFT code often warns that a k-mesh, which is shifted off Γ, lacks the crystal's symmetry. For 107 bulk crystals with that warning, the HSE06 gaps were within 0.1 eV of VASP's. Its effect on the slabs is untested.", "warnings": ["Spin–orbit coupling may close or invert As₂Te₃'s gap, which these edges don't allow for, so they may be out by a few tenths of an eV.", "Nothing tests how far the two crystals would react in time, or whether this interface could be grown. Other faces, endings or oxygen contents can give very different values."], "substrate": {"formula": "As2Te3", "space_group": "C2/m", "lattice_lengths_A": [14.653, 4.022, 10.022], "face": "(001)", "cells_in_the_ending": 1, "outer_planes_before_relaxing": "As, Te at 1.0 Å, Te at 1.5 Å, As at 3.0 Å", "on_the_relaxed_bare_face": "each element's outermost atom lies at a depth of 0.0 Å for As and 0.8 Å for Te", "hse06_gap_eV": 0.67, "r2scan_rvv10_gap_without_spin_orbit_coupling_eV": 0.57, "spin_orbit_coupling_included": true, "bare_ionisation_energy_eV": 4.89, "bare_electron_affinity_eV": 4.23}, "film": {"formula": "CaH2", "space_group": "Pnma", "lattice_lengths_A": [5.885, 3.543, 6.763], "face": "(001)", "cells_in_the_ending": 1, "outer_planes_before_relaxing": "H, CaH at 0.6 Å, CaH at 1.8 Å, H at 2.4 Å", "on_the_relaxed_bare_face": "each element's outermost atom lies at a depth of 0.0 Å for H and 0.5 Å for Ca", "note": "The lattice lengths are the unstrained crystal's, and the bare levels the strained film's.", "hse06_gap_eV": 4.13, "r2scan_rvv10_gap_without_spin_orbit_coupling_eV": 3.54, "spin_orbit_coupling_included": false, "bare_ionisation_energy_eV": 5.28, "bare_electron_affinity_eV": 1.15}, "fit": "4 cells of CaH₂(001) on 3 of As₂Te₃(001), with [120] along [1-30], in 88.4 Å² and 234 atoms; the film is strained by +3.4% and +2.5% in the plane and −1.2% along its normal", "values": {"valence_offset_eV": -1.22, "conduction_offset_eV": 2.24, "work_of_separation_J_per_m2": 0.46, "shortest_distance_across_A": 1.63, "interface_dipole_eV": -0.84, "alignment": "straddling (type I), with the lower conduction edge in As₂Te₃ and the higher valence edge in As₂Te₃"}, "standard_errors": {}, "definitions": {"valence_offset_eV": "The film's valence edge less the substrate's.", "conduction_offset_eV": "The film's conduction edge less the substrate's.", "work_of_separation_J_per_m2": "The energy to part the interface into two relaxed slabs, with the film still strained.", "shortest_distance_across_A": "The shortest distance between an atom of the substrate and one of the film.", "interface_dipole_eV": "How far joining raises the film's levels against the substrate's, from where a common vacuum level puts them."}, "search": ["the learned potential PET-MAD, with D3's dispersion, relaxed 32 placings, and has a work of separation of 0.55 J/m² for this one", "As₂Te₃ ends, before relaxing and in one cell of its face, in As, Te at 1.0 Å, Te at 1.5 Å, As at 3.0 Å", "CaH₂ ends, before relaxing and in one cell of its face, in H, CaH at 0.6 Å, CaH at 1.8 Å, H at 2.4 Å"], "other_endings": [], "bonding": "shortest distance across 1.63 Å (H–As, the film's atom first); contacts within 1.17 times their covalent radii and 0.7 Å of both atoms' shortest: H–As 1.1 per nm² at 1.63 Å, Ca–As 3.4 per nm² at 3.02–3.45 Å, Ca–Te 3.4 per nm² at 3.22–3.54 Å", "structure": {"cell_A": [[-6.032, -7.327, 0.0], [6.032, -7.327, 0.0], [0.0, 0.0, 64.0]], "symbols": "As Te Te As Te Te As Te Te As As Te Te As Te Te As Te Te As As Te Te As Te Te As Te Te As As Te Te As Te Te As Te Te As As Te Te As Te Te As Te Te As As Te Te As Te Te As Te Te As As Te Te As Te Te As Te Te As As Te Te As Te Te As Te Te As As Te Te As Te Te As Te Te As H Ca H H Ca H H Ca H H Ca H H Ca H H Ca H H Ca H H Ca H H Ca H H Ca H H Ca H H Ca H H Ca H H Ca H H Ca H H Ca H H Ca H H Ca H H Ca H H Ca H H Ca H H Ca H H Ca H H Ca H H Ca H H Ca H H Ca H H Ca H H Ca H H Ca H H Ca H H Ca H H Ca H H Ca H H Ca H H Ca H H Ca H H Ca H H Ca H H Ca H H Ca H H Ca H H Ca H H Ca H H Ca H H Ca H H Ca H H Ca H", "substrate_atoms": 90, "positions_from_the_learned_potential_A": [[0.01, -0.35, 7.5], [-2.01, -5.22, 8.35], [4.04, -8.75, 8.94], [-0.0, -6.03, 10.32], [0.0, -3.52, 11.41], [-2.01, -7.03, 12.07], [-2.01, -4.5, 13.16], [4.02, -9.21, 14.62], [0.0, -5.41, 15.1], [0.0, -2.97, 16.12], [-2.01, -6.78, 17.38], [-2.01, -4.35, 18.4], [4.02, -7.87, 18.87], [0.0, -5.25, 20.33], [0.0, -2.72, 21.42], [-2.01, -6.23, 22.07], [-2.01, -3.69, 23.15], [4.02, -8.4, 24.61], [0.0, -4.6, 25.09], [0.0, -2.16, 26.11], [-2.01, -5.97, 27.37], [-2.01, -3.54, 28.39], [0.0, -7.06, 28.86], [0.0, -4.44, 30.32], [-0.01, -1.94, 31.46], [-2.03, -5.43, 32.08], [-2.02, -2.92, 33.14], [4.07, -7.51, 34.62], [0.03, -3.88, 35.21], [-0.15, -1.44, 36.14], [-2.0, -7.68, 7.5], [2.01, -5.22, 8.35], [-4.01, -8.75, 8.94], [4.02, -6.03, 10.32], [-2.01, -10.85, 11.41], [2.01, -7.03, 12.07], [2.01, -4.5, 13.16], [-4.02, -9.21, 14.62], [4.02, -5.41, 15.1], [-2.01, -10.3, 16.12], [2.01, -6.78, 17.38], [2.01, -4.35, 18.4], [-4.02, -7.87, 18.87], [4.02, -5.25, 20.33], [-2.01, -10.05, 21.42], [2.01, -6.23, 22.07], [2.01, -3.69, 23.15], [-4.02, -8.4, 24.61], [-2.01, -11.92, 25.09], [-2.01, -9.49, 26.11], [2.01, -5.97, 27.37], [2.01, -3.54, 28.39], [4.02, -7.06, 28.86], [-2.01, -11.77, 30.32], [-2.05, -9.24, 31.42], [2.1, -5.38, 32.11], [2.0, -2.99, 33.26], [-4.11, -7.48, 34.97], [-2.04, -11.07, 35.24], [-2.05, -8.66, 36.23], [2.03, -7.68, 7.5], [0.0, -12.55, 8.35], [0.01, -8.75, 8.94], [-4.03, -6.03, 10.32], [2.01, -10.85, 11.41], [-0.0, -14.36, 12.07], [-0.0, -11.83, 13.16], [-0.0, -9.21, 14.62], [-4.02, -5.41, 15.1], [2.01, -10.3, 16.12], [-0.0, -14.11, 17.38], [0.0, -11.68, 18.4], [0.0, -7.87, 18.87], [-4.02, -5.25, 20.33], [2.01, -10.05, 21.42], [0.0, -13.55, 22.07], [-0.0, -11.02, 23.15], [-0.0, -8.4, 24.61], [2.01, -11.92, 25.09], [2.01, -9.49, 26.11], [-0.0, -13.3, 27.37], [0.0, -10.87, 28.39], [-4.02, -7.06, 28.86], [2.01, -11.77, 30.32], [2.03, -9.26, 31.46], [-0.01, -12.75, 32.06], [-0.09, -10.14, 33.13], [-0.01, -7.45, 34.23], [1.94, -11.03, 35.12], [1.82, -8.51, 35.74], [0.24, -8.91, 56.5], [-1.01, -10.75, 56.0], [2.76, -10.74, 56.08], [-1.73, -8.91, 54.93], [2.05, -8.91, 54.86], [0.38, -10.74, 54.22], [-2.62, -3.42, 53.32], [-0.93, -8.91, 52.85], [1.38, -8.91, 52.65], [-0.35, -10.75, 51.7], [1.94, -10.74, 51.46], [-2.35, -8.92, 51.0], [0.67, -8.92, 50.03], [-1.08, -10.74, 49.56], [2.66, -10.75, 49.33], [-1.65, -8.91, 48.36], [2.09, -8.92, 48.13], [0.35, -10.74, 47.67], [-2.66, -3.41, 46.68], [-0.93, -8.92, 46.22], [1.37, -8.91, 45.99], [-0.35, -10.75, 45.02], [1.94, -10.74, 44.78], [-2.35, -8.92, 44.32], [0.67, -8.92, 43.35], [-1.08, -10.74, 42.88], [2.67, -10.76, 42.7], [-1.66, -8.91, 41.73], [2.12, -8.92, 41.52], [0.36, -10.68, 41.05], [-2.7, -3.46, 40.21], [-0.86, -8.89, 39.64], [1.35, -8.92, 39.45], [-0.3, -10.63, 38.33], [2.04, -10.72, 38.31], [-3.08, -9.04, 37.49], [0.24, -5.25, 56.5], [-1.01, -7.08, 56.0], [2.76, -7.08, 56.08], [-1.73, -5.25, 54.93], [2.05, -5.25, 54.86], [0.38, -7.08, 54.22], [3.41, -7.08, 53.32], [-0.93, -5.25, 52.85], [1.38, -5.25, 52.65], [-0.35, -7.08, 51.7], [1.94, -7.08, 51.46], [-2.35, -5.25, 51.0], [0.67, -5.25, 50.03], [-1.08, -7.08, 49.56], [2.66, -7.08, 49.33], [-1.65, -5.25, 48.36], [2.09, -5.25, 48.13], [0.35, -7.08, 47.67], [3.37, -7.08, 46.68], [-0.93, -5.25, 46.22], [1.37, -5.24, 45.99], [-0.35, -7.08, 45.02], [1.94, -7.08, 44.78], [-2.35, -5.25, 44.32], [0.67, -5.25, 43.35], [-1.08, -7.08, 42.88], [2.67, -7.07, 42.7], [-1.64, -5.28, 41.69], [2.07, -5.26, 41.49], [0.38, -7.15, 41.05], [3.35, -7.06, 40.23], [-1.02, -5.3, 39.48], [1.22, -5.28, 39.41], [-0.26, -7.13, 38.35], [2.04, -7.12, 38.37], [-2.76, -5.29, 38.01], [0.24, -1.59, 56.5], [-1.01, -3.42, 56.0], [2.76, -3.42, 56.08], [4.3, -8.91, 54.93], [-3.99, -8.91, 54.86], [0.38, -3.42, 54.22], [-2.62, -10.75, 53.32], [-0.93, -1.59, 52.85], [-4.65, -8.91, 52.65], [-0.35, -3.42, 51.7], [1.94, -3.41, 51.46], [3.68, -8.92, 51.0], [0.67, -1.59, 50.03], [-1.08, -3.42, 49.56], [2.66, -3.42, 49.33], [4.38, -8.91, 48.36], [-3.94, -8.92, 48.13], [0.35, -3.41, 47.67], [-2.66, -10.74, 46.68], [-0.93, -1.59, 46.22], [-4.67, -8.91, 45.99], [-0.35, -3.42, 45.02], [1.94, -3.41, 44.78], [3.68, -8.92, 44.32], [0.67, -1.59, 43.35], [-1.08, -3.42, 42.88], [2.68, -3.42, 42.67], [4.4, -8.91, 41.73], [-3.94, -8.93, 41.44], [0.42, -3.37, 41.06], [-2.7, -10.64, 40.01], [-0.92, -1.57, 39.55], [-4.7, -8.94, 39.26], [-0.38, -3.44, 38.45], [1.82, -3.57, 38.17], [3.43, -8.92, 38.05], [0.24, -12.58, 56.5], [5.02, -7.08, 56.0], [-3.27, -7.08, 56.08], [4.3, -5.25, 54.93], [-3.99, -5.25, 54.86], [-5.65, -7.08, 54.22], [-2.62, -7.08, 53.32], [-0.93, -12.58, 52.85], [1.38, -12.57, 52.65], [5.68, -7.08, 51.7], [-4.09, -7.08, 51.46], [3.68, -5.25, 51.0], [0.67, -12.58, 50.03], [4.96, -7.08, 49.56], [-3.37, -7.08, 49.33], [-1.65, -12.57, 48.36], [-3.94, -5.25, 48.13], [-5.68, -7.08, 47.67], [-2.66, -7.08, 46.68], [-0.93, -12.58, 46.22], [1.37, -12.57, 45.99], [5.68, -7.08, 45.02], [-4.09, -7.08, 44.78], [3.68, -5.25, 44.32], [0.67, -12.58, 43.35], [4.96, -7.08, 42.88], [-3.36, -7.08, 42.66], [-1.64, -12.55, 41.68], [-3.96, -5.24, 41.48], [-5.6, -7.15, 41.02], [-2.69, -7.22, 40.03], [-1.04, -12.46, 39.47], [1.21, -12.52, 39.41], [5.65, -6.97, 38.4], [-4.21, -6.98, 38.28], [3.24, -5.28, 38.03]], "relaxed_positions_A": [[0.01, -0.35, 7.5], [-2.01, -5.22, 8.35], [4.04, -8.75, 8.94], [-0.0, -6.03, 10.32], [0.0, -3.52, 11.41], [-2.01, -7.03, 12.07], [-2.01, -4.5, 13.16], [4.02, -9.21, 14.62], [0.0, -5.41, 15.1], [0.0, -2.97, 16.12], [-2.01, -6.78, 17.38], [-2.01, -4.35, 18.4], [4.02, -7.87, 18.87], [0.0, -5.25, 20.33], [0.0, -2.72, 21.42], [-2.01, -6.23, 22.07], [-2.01, -3.69, 23.15], [4.02, -8.4, 24.61], [0.0, -4.6, 25.09], [0.0, -2.16, 26.11], [-2.01, -5.97, 27.37], [-2.01, -3.54, 28.39], [0.0, -7.06, 28.86], [0.0, -4.44, 30.32], [-0.01, -1.95, 31.45], [-2.04, -5.43, 32.05], [-2.02, -2.92, 33.08], [4.09, -7.57, 34.57], [0.05, -3.91, 35.18], [-0.17, -1.49, 36.15], [-2.0, -7.68, 7.5], [2.01, -5.22, 8.35], [-4.01, -8.75, 8.94], [4.02, -6.03, 10.32], [-2.01, -10.85, 11.41], [2.01, -7.03, 12.07], [2.01, -4.5, 13.16], [-4.02, -9.21, 14.62], [4.02, -5.41, 15.1], [-2.01, -10.3, 16.12], [2.01, -6.78, 17.38], [2.01, -4.35, 18.4], [-4.02, -7.87, 18.87], [4.02, -5.25, 20.33], [-2.01, -10.05, 21.42], [2.01, -6.23, 22.07], [2.01, -3.69, 23.15], [-4.02, -8.4, 24.61], [-2.01, -11.92, 25.09], [-2.01, -9.49, 26.11], [2.01, -5.97, 27.37], [2.01, -3.54, 28.39], [4.02, -7.06, 28.86], [-2.01, -11.77, 30.32], [-2.04, -9.24, 31.4], [2.08, -5.41, 32.09], [2.0, -3.02, 33.27], [-4.13, -7.55, 34.93], [-2.04, -11.09, 35.17], [-2.11, -8.7, 36.25], [2.03, -7.68, 7.5], [0.0, -12.55, 8.35], [0.01, -8.75, 8.94], [-4.03, -6.03, 10.32], [2.01, -10.85, 11.41], [-0.0, -14.36, 12.07], [0.0, -11.83, 13.16], [0.0, -9.21, 14.62], [-4.02, -5.41, 15.1], [2.01, -10.3, 16.12], [0.0, -14.11, 17.38], [0.0, -11.68, 18.4], [0.0, -7.87, 18.87], [-4.02, -5.25, 20.33], [2.01, -10.05, 21.42], [0.0, -13.55, 22.07], [0.0, -11.02, 23.15], [0.0, -8.4, 24.61], [2.01, -11.92, 25.09], [2.01, -9.49, 26.11], [0.0, -13.3, 27.37], [0.0, -10.87, 28.39], [-4.02, -7.06, 28.86], [2.01, -11.77, 30.32], [2.04, -9.26, 31.41], [0.0, -12.74, 32.03], [-0.09, -10.12, 33.12], [-0.0, -7.48, 34.16], [1.94, -11.03, 35.11], [1.84, -8.5, 35.71], [0.21, -8.92, 56.55], [-1.04, -10.76, 56.05], [2.73, -10.75, 56.13], [-1.76, -8.92, 54.98], [2.02, -8.92, 54.91], [0.36, -10.75, 54.27], [-2.65, -3.43, 53.37], [-0.96, -8.92, 52.9], [1.35, -8.92, 52.7], [-0.38, -10.76, 51.75], [1.92, -10.75, 51.51], [-2.38, -8.92, 51.05], [0.64, -8.93, 50.07], [-1.1, -10.75, 49.61], [2.64, -10.76, 49.37], [-1.68, -8.92, 48.41], [2.06, -8.93, 48.17], [0.32, -10.75, 47.71], [-2.69, -3.42, 46.73], [-0.95, -8.93, 46.27], [1.34, -8.92, 46.04], [-0.38, -10.76, 45.07], [1.92, -10.75, 44.83], [-2.38, -8.92, 44.37], [0.64, -8.93, 43.39], [-1.1, -10.75, 42.93], [2.64, -10.77, 42.73], [-1.68, -8.92, 41.77], [2.11, -8.93, 41.57], [0.32, -10.69, 41.06], [-2.72, -3.46, 40.21], [-0.85, -8.91, 39.7], [1.36, -8.94, 39.47], [-0.32, -10.61, 38.31], [2.03, -10.72, 38.31], [-3.21, -9.1, 37.38], [0.21, -5.26, 56.55], [-1.04, -7.09, 56.05], [2.73, -7.09, 56.13], [-1.76, -5.26, 54.98], [2.02, -5.26, 54.91], [0.36, -7.09, 54.27], [3.39, -7.09, 53.37], [-0.96, -5.26, 52.9], [1.35, -5.26, 52.7], [-0.38, -7.09, 51.75], [1.92, -7.09, 51.51], [-2.38, -5.26, 51.05], [0.64, -5.26, 50.07], [-1.1, -7.09, 49.61], [2.64, -7.09, 49.37], [-1.68, -5.26, 48.41], [2.06, -5.26, 48.17], [0.32, -7.08, 47.71], [3.34, -7.08, 46.73], [-0.95, -5.26, 46.27], [1.34, -5.25, 46.04], [-0.38, -7.09, 45.07], [1.92, -7.09, 44.83], [-2.38, -5.26, 44.37], [0.64, -5.26, 43.39], [-1.1, -7.09, 42.93], [2.65, -7.08, 42.74], [-1.67, -5.29, 41.71], [2.05, -5.27, 41.54], [0.35, -7.17, 41.06], [3.33, -7.08, 40.24], [-1.06, -5.32, 39.52], [1.19, -5.32, 39.45], [-0.29, -7.16, 38.37], [2.01, -7.13, 38.4], [-2.77, -5.31, 38.04], [0.21, -1.6, 56.55], [-1.04, -3.43, 56.05], [2.73, -3.43, 56.13], [4.28, -8.92, 54.98], [-4.01, -8.92, 54.91], [0.36, -3.43, 54.27], [-2.65, -10.75, 53.37], [-0.96, -1.6, 52.9], [-4.68, -8.92, 52.7], [-0.38, -3.43, 51.75], [1.92, -3.42, 51.51], [3.65, -8.92, 51.05], [0.64, -1.6, 50.07], [-1.1, -3.43, 49.61], [2.64, -3.43, 49.37], [4.36, -8.92, 48.41], [-3.97, -8.93, 48.17], [0.32, -3.42, 47.71], [-2.69, -10.75, 46.73], [-0.95, -1.6, 46.27], [-4.69, -8.92, 46.04], [-0.38, -3.43, 45.07], [1.92, -3.42, 44.83], [3.65, -8.92, 44.37], [0.64, -1.6, 43.39], [-1.1, -3.43, 42.93], [2.65, -3.43, 42.7], [4.39, -8.92, 41.75], [-3.96, -8.93, 41.48], [0.4, -3.38, 41.05], [-2.71, -10.63, 40.01], [-0.95, -1.57, 39.58], [-4.69, -8.94, 39.25], [-0.43, -3.46, 38.45], [1.78, -3.59, 38.26], [3.44, -8.92, 38.02], [0.21, -12.59, 56.55], [4.99, -7.09, 56.05], [-3.3, -7.09, 56.13], [4.28, -5.26, 54.98], [-4.01, -5.26, 54.91], [-5.68, -7.09, 54.27], [-2.65, -7.09, 53.37], [-0.96, -12.59, 52.9], [1.35, -12.58, 52.7], [5.65, -7.09, 51.75], [-4.12, -7.09, 51.51], [3.65, -5.26, 51.05], [0.64, -12.59, 50.07], [4.93, -7.09, 49.61], [-3.4, -7.09, 49.37], [-1.68, -12.58, 48.41], [-3.97, -5.26, 48.17], [-5.71, -7.08, 47.71], [-2.69, -7.08, 46.73], [-0.95, -12.59, 46.27], [1.34, -12.58, 46.04], [5.65, -7.09, 45.07], [-4.12, -7.09, 44.83], [3.65, -5.26, 44.37], [0.64, -12.59, 43.39], [4.93, -7.09, 42.93], [-3.39, -7.09, 42.69], [-1.66, -12.56, 41.7], [-3.99, -5.24, 41.53], [-5.63, -7.14, 41.01], [-2.7, -7.23, 40.02], [-1.05, -12.47, 39.51], [1.2, -12.51, 39.42], [5.62, -6.98, 38.38], [-4.23, -6.98, 38.31], [3.22, -5.28, 38.05]], "largest_force_eV_per_A": 0.023}, "run_times": ["structure search with the learned potential PET-MAD and D3 (234 atoms): 356 s on 16 vCPUs (Intel Xeon).", "r²SCAN+rVV10 potentials and edges of a bulk crystal in our DFT code, 2 runs (10 to 12 atoms): 4 to 6 s each on 16 vCPUs (AMD EPYC).", "HSE06 band edges of a bulk crystal in our DFT code, 2 runs (10 to 12 atoms): 5 to 19 s each on 16 vCPUs (AMD EPYC).", "r²SCAN+rVV10 relaxation of a slab in our DFT code, 3 runs (90 to 234 atoms): 113 to 1,075 s each on 16 vCPUs (AMD EPYC).", "r²SCAN+rVV10 single point of a slab in our DFT code, 3 runs (90 to 234 atoms): 32 to 218 s each on 16 vCPUs (AMD EPYC)."]}